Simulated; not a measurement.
{"property": "ideal tensile strength", "host": "TiN", "host_structure": "rock-salt", "load": "tension along [1 0 0]", "guest": "Ir on 1 of 8 Ti sites", "cell": "Ti7IrN8", "series": ["The ideal strength of rock-salt TiN in tension along [1 0 0], with a guest on 1 of 8 Ti sites", "The ideal strength of rock-salt TiN in tension along [1 0 0], by its share of Ir on Ti sites"], "definition": "The crystal is stretched along [1 0 0], which is z, with its atoms and the other five stresses relaxed. The x axis is along [0 1 0]. The guests form an ordered, neutral superlattice, whether or not so much would dissolve. Its planes of guests can set the peak, so a random solution's strength may be quite different. The ideal strength is the first peak of the true stress against the engineering strain, along a path that keeps the cell's periodicity and the symmetry that the load leaves. It is an upper bound for a crystal with no defects, and real ones usually fail far below it.", "method": "r²SCAN, PBEsol and RPBE each relaxed the crystal and followed its own path, in VASP 6.6.1 (a patched build), in a cell of 16 atoms with 729 k-points and Methfessel–Paxton smearing of 0.2 eV. All values are from plane waves to 600 eV and the PAW datasets Ti_sv_GW, Ir_sv_GW and N_GW_new. Stresses were corrected for the basis's Pulay stress. An optimiser of ours relaxed whatever the load's symmetry leaves free, until what was left should change the stress by about 1% or 0.02 GPa, though a point, even the peak, can be some 6% high where the crystal is about to give way. The highest point was then nudged, within that symmetry, and relaxed again more tightly. A fall of under 2% or 0.12 GPa isn't counted as a peak. The peak is the highest calculated point, so its strain can be off by half a step, and its stress can be about 2% low. The runs had no spin, and at the highest stress a start from parallel moments found no lower state. With no load, the cell was also relaxed from a shake, which found nothing over 0.015 eV lower. The pure host that it's compared with was followed in the same supercell, with only the symmetry of the guest's site, so that it too can give way by a soft phonon that those allow. The pure host's path, on its own usual k-mesh, was tested near its highest stress, and further back if it was unstable there. The test took the phonons by finite displacements (Phonopy), at the 16 wavevectors of a supercell of 32 atoms with 216 k-points, and long waves in every direction from the elastic constants under that stress. It misses instabilities at other wavevectors, and any that has healed by that strain. Wavevectors are in the conventional cell's reciprocal vectors. There is no spin–orbit coupling, zero-point motion or temperature.", "known_errors": "Values of this sort haven't been checked against measurements. In a sample of cases, a finer k-mesh with less smearing moved most peaks by under 1%, but several metals' by up to 7%. Where a curve pauses, the mesh can also decide whether that pause counts as the first peak, and so change the value severalfold. Single points in a second code, our DFT code, on the same structures gave most peak stresses within 2%, and all over 1 GPa within 6%. A metal's first slope is less certain than its peak. In tests of a metal with a guest, the finer mesh moved changes from the pure host of under 20% by up to 2 percentage points, so a smaller change means little.", "peak_stress_GPa": {"r2SCAN": 24.8, "PBEsol": 26.1, "RPBE": 19.8}, "agreement": "The methods span 6.3 GPa, or 27% of their mean size.", "strain_at_the_peak_percent": {"r2SCAN": 22.5, "PBEsol": 22.5, "RPBE": 22.5}, "how_the_path_ends": {"r2SCAN, PBEsol and RPBE": "The stress passes through a smooth peak."}, "earlier_instability": "Whether a distortion that the path forbids sets in earlier wasn't tested. In r²SCAN, in the pure host, the path becomes unstable at about 7.6% strain and 28.1 GPa, which is 83% of its highest stress of 34.1 in its own cell, by a soft phonon at q = (0.5, 0, -0.5). So the guest's cell may not reach its peak either.", "pure_host_peak_stress_on_the_same_k_points_GPa": {"r2SCAN": 34.0, "PBEsol": 35.5, "RPBE": 28.3}, "change_from_the_pure_host_percent": {"r2SCAN": -27.0, "PBEsol": -26.5, "RPBE": -30.1}, "agreement_on_the_change": "The methods agree on the sign. They span 3.6 percentage points, or 13% of their mean size.", "unstrained_crystal": {"space_group": "Fm-3m (225)", "conventional_cell_to_which_the_indices_refer_as_a_mean_over_the_supercell": {"r2SCAN": {"a_ang": 4.251}, "PBEsol": {"a_ang": 4.223}, "RPBE": {"a_ang": 4.294}}, "volume_that_the_guest_adds_good_to_about_1_r2SCAN_ang3": 2.2, "structure_r2SCAN": {"cell_ang": [[4.251, 4.251, 0.0], [-4.251, 0.0, 4.251], [0.0, -4.251, 4.251]], "atoms_ang": ["N 2.126 2.126 2.126", "Ti 2.126 0.000 2.126", "N 0.000 -2.078 4.251", "Ti 0.000 2.126 2.126", "N -2.078 0.000 4.251", "Ti -2.126 -2.126 4.251", "N 0.000 0.000 6.329", "Ti 2.126 2.126 0.000", "N 0.000 0.000 2.174", "Ti 0.000 -2.126 2.126", "N 2.078 0.000 4.251", "Ti -2.126 0.000 2.126", "N 0.000 2.078 4.251", "Ti 0.000 0.000 4.251", "N -2.126 -2.126 6.377", "Ir 0.000 0.000 0.000"]}}, "path_r2SCAN": {"columns": ["strain_percent", "stress_GPa", "energy_meV_per_atom", "volume_change_percent", "strain_along_x_percent", "strain_along_y_percent", "the_Ir–N_bond_that_stretches_most_ang"], "rows": ["0.0 | 0.0 | 0.0 | 0.0 | 0.0 | 0.0 | 2.174", "1.0 | 3.19 | 1.0 | 0.4 | -0.3 | -0.3 | 2.211", "1.75 | 4.34 | 2.8 | 0.7 | -0.5 | -0.5 | 2.257", "2.5 | 4.51 | 4.7 | 0.9 | -0.8 | -0.8 | 2.313", "5.0 | 6.64 | 13.0 | 2.0 | -1.4 | -1.4 | 2.456", "7.5 | 8.62 | 24.0 | 3.2 | -2.0 | -2.0 | 2.573", "10.0 | 12.6 | 39.0 | 4.7 | -2.4 | -2.4 | 2.659", "12.5 | 16.8 | 60.0 | 6.3 | -2.8 | -2.8 | 2.733", "15.0 | 20.2 | 86.3 | 8.1 | -3.1 | -3.1 | 2.805", "17.5 | 22.8 | 116.7 | 9.9 | -3.3 | -3.3 | 2.873", "20.0 | 24.3 | 149.9 | 11.7 | -3.5 | -3.5 | 2.939", "22.5 | 24.8 | 184.4 | 13.4 | -3.8 | -3.8 | 3.003", "25.0 | 24.7 | 219.0 | 15.2 | -4.0 | -4.0 | 3.065", "27.5 | 24.1 | 252.9 | 17.0 | -4.2 | -4.2 | 3.124"]}, "path_PBEsol_strain_percent_and_stress_GPa": "0.0 0.01; 1.0 3.73; 2.5 6.18; 5.0 9.11; 7.5 11.5; 10.0 14.7; 12.5 18.6; 15.0 22.1; 17.5 24.5; 20.0 25.8; 22.5 26.1; 25.0 25.9; 27.5 25.2", "path_RPBE_strain_percent_and_stress_GPa": "0.0 0.0; 1.0 1.78; 1.38 1.9; 1.75 2.04; 2.5 2.55; 5.0 4.95; 7.5 7.07; 10.0 10.2; 12.5 13.6; 15.0 16.5; 17.5 18.5; 20.0 19.6; 22.5 19.8; 25.0 19.6; 27.5 19.0", "at_the_highest_stress_r2SCAN": {"space_group": "I4/mmm (139)", "stresses_xx_yy_zz_yz_xz_xy_GPa_tension_positive": [-0.01, -0.01, 24.8, 0.0, 0.0, 0.0], "bonds_in_the_cell_with_their_lengths_unstrained_and_here_ang": ["2 Ir–N: 2.17 to 3.00", "12 Ti–N: 2.13 to 2.60", "2 Ti–N: 2.08 to 2.20", "8 Ti–N: 2.13 to 2.08", "4 Ti–N: 2.08 to 2.02", "16 Ti–N: 2.13 to 2.05", "4 Ir–N: 2.17 to 2.08"], "structure": {"cell_ang": [[4.091, 4.091, 0.0], [-4.091, 0.0, 5.208], [0.0, -4.091, 5.208]], "atoms_ang": ["N 2.046 2.046 2.604", "Ti 2.046 0.000 2.604", "N 0.000 -2.016 5.208", "Ti 0.000 2.046 2.604", "N -2.016 0.000 5.208", "Ti -2.046 -2.046 5.208", "N 0.000 0.000 7.413", "Ti 2.046 2.046 0.000", "N 0.000 0.000 3.003", "Ti 0.000 -2.046 2.604", "N 2.016 0.000 5.208", "Ti -2.046 0.000 2.604", "N 0.000 2.016 5.208", "Ti 0.000 0.000 5.208", "N -2.046 -2.046 7.812", "Ir 0.000 0.000 0.000"]}}, "run_times": ["r²SCAN relaxation of the crystal, in VASP, 2 runs (2 atoms): 29 to 165 s each on 16 vCPUs (AMD EPYC).", "r²SCAN relaxations of the crystal with its guest, in VASP (16 atoms): 2,074 s on 32 vCPUs (AMD EPYC).", "r²SCAN relaxations along the path, in VASP, 10 runs (16 atoms): 751 to 2,646 s each on 32 vCPUs (AMD EPYC, Intel Xeon).", "r²SCAN relaxations along the path, in VASP (2 atoms): 440 s on 16 vCPUs (AMD EPYC).", "r²SCAN phonons and stiffness of the unstrained crystal, in VASP (32 atoms): 1,745 s on 32 vCPUs (AMD EPYC).", "r²SCAN phonons and stiffness of the strained crystal, in VASP, 3 runs (32 atoms): 2,077 to 3,383 s each on 32 vCPUs (AMD EPYC, Intel Xeon).", "r²SCAN relaxation of the crystal, in VASP (16 atoms): 122 s on 32 vCPUs (AMD EPYC).", "r²SCAN single point at the peak, and a trial of moments, in VASP (16 atoms): 793 s on 32 vCPUs (Intel Xeon).", "PBEsol relaxation of the crystal, in VASP, 2 runs (16 atoms): 198 to 294 s each on 32 vCPUs (AMD EPYC, Intel Xeon).", "PBEsol relaxations along the path, in VASP, 6 runs (16 atoms): 1,210 to 1,552 s each on 32 vCPUs (AMD EPYC, Intel Xeon).", "RPBE relaxation of the crystal, in VASP, 2 runs (16 atoms): 113 to 337 s each on 32 vCPUs (AMD EPYC).", "RPBE relaxations along the path, in VASP, 7 runs (16 atoms): 460 to 1,544 s each on 32 vCPUs (AMD EPYC, Intel Xeon)."]}